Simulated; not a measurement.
{"formula": "CeNiRuGe2", "space_group": "P4/nmm", "property": "orbital make-up of the electronic states", "method": {"name": "r²SCAN, with Löwdin's projections of the states", "program": "our DFT code", "known_error": "In our tests on 61 crystals, our DFT code and VASP agreed within 0.05 eV on a centre and 1 point on a share nine times in ten, but another choice of orbitals often changes a share by 10 to 60% of itself, and typically moves a centre by 0.1 eV, or by 0.3 for an early metal's d and 0.7 for a metal's p."}, "notes": ["Our DFT code projects the states on free atoms' orbitals, made orthogonal by Löwdin's method, and our own script averages over energy, so counts and shares are approximate.", "A shell's centre is the mean energy of the middle 80% of its filled states, over all its element's atoms, and its marks are the means around their 10% and 90% points. Its count includes its share of the bonds, so a formally empty shell has one too.", "Energies are from the Fermi level, and states are counted down to −12 eV, or −17 for Ce 5d, Ge 4s and Ge 4p. A shell may have gaps between its marks, so its centre is a mean and needn't be a level. Weight in a distant band can pull a mark far out, and the centre too.", "Densities of states are of both spins, and are converged to about 5%, except beside narrow peaks and in dips. Those at the Fermi level are averaged over about 0.1 eV, so beside a steep edge they take in its tail.", "The rest of the states lies in shells that aren't named, such as most elements' outer s, or in no orbital, as between the atoms. Most metals' empty p shells aren't projected on, so their neighbours' counts and shares take in part of that weight.", "The d shell of Ce is wide enough to take in part of the neighbours' states, so its weight in the filled states and at the Fermi level can be too high.", "These states are calculated without spin–orbit coupling, which would split Ce 4f.", "The remaining notes are on the crystal's structure and ground state.", "r²SCAN leaves the 4f electron of trivalent Ce at the Fermi level, which can make an insulator a metal. A partly filled 4f shell has several states in r²SCAN, and a calculation can end in one that is up to 0.1 eV per atom above the lowest.", "r²SCAN can give a metal moments that are too large, or that the real one lacks, and can choose the wrong order."], "structure": {"origin_choice": 2, "cell": {"a": 4.255, "c": 9.467}, "sites": [["Ce", "2c", 0.25, 0.25, 0.25], ["Ni", "2c", 0.25, 0.25, 0.6173], ["Ru", "2a", 0.75, 0.25, 0], ["Ge", "2b", 0.75, 0.25, 0.5], ["Ge", "2c", 0.25, 0.25, 0.8692]], "relaxed_in": "r²SCAN", "starting_structure": "a guess, made by putting other elements into another crystal's structure, and relaxing or resizing it with learned potentials"}, "values": {"filled_shells": {"Ce 5d": {"electrons_per_atom": 2.3, "centre_eV": -2.78, "lower_mark_eV": -8.1, "upper_mark_eV": -0.4}, "Ce 4f": {"electrons_per_atom": 1.1, "centre_eV": -0.54, "lower_mark_eV": -2.2, "upper_mark_eV": -0.1}, "Ni 3d": {"electrons_per_atom": 8.9, "centre_eV": -2.11, "lower_mark_eV": -3.5, "upper_mark_eV": -1.1}, "Ru 4d": {"electrons_per_atom": 7.4, "centre_eV": -2.14, "lower_mark_eV": -4.5, "upper_mark_eV": -0.7}, "Ge 4s": {"electrons_per_atom": 1.3, "centre_eV": -8.94, "lower_mark_eV": -10.4, "upper_mark_eV": -4.6}, "Ge 4p": {"electrons_per_atom": 2.8, "centre_eV": -3.22, "lower_mark_eV": -5.6, "upper_mark_eV": -0.8}}, "states_at_the_fermi_level_per_eV_per_atom": 0.62, "mean_states_per_eV_per_atom_in_ranges_from_the_fermi_level": {"−1.5 to 0 eV": 0.99, "−0.3 to 0 eV": 0.85, "0 to 0.3 eV": 0.6, "0 to 1.5 eV": 1.85}, "shares_at_the_fermi_level_percent": {"Ce 4f": 37, "Ge 4p": 16, "Ce 5d": 15, "Ru 4d": 15, "Ni 3d": 11, "Ge 4s": 2, "the rest": 4}, "states_at_the_fermi_level_per_eV_per_atom_of_its_element": {"Ce 5d": 0.47, "Ce 4f": 1.17, "Ni 3d": 0.35, "Ru 4d": 0.46, "Ge 4s": 0.026, "Ge 4p": 0.25}}, "ground_state": {"method": "r²SCAN", "program": "our DFT code", "energy_above_hull_meV_per_atom": 2, "magnetic_order": "antiferromagnetic"}, "notes_on_the_results": {"notes": ["Within 1.5 eV of the Fermi level the density of states, per eV and atom and averaged over about 0.1 eV, is highest (5.01) at +1.30 eV. It stays above half of that from +1.12 to +1.48 eV. Within 1.5 eV of the Fermi level it is lowest (0.59) at +0.10 eV."]}, "run_times": {"this_property": ["Our DFT code, r²SCAN single point with density of states, 2 runs (20 atoms, 1,024-point k-mesh for the density of states, spin-polarised): 2.8 min (507 k-points) and 7.3 min (192 k-points) on 16 vCPUs (Intel Xeon)."]}}